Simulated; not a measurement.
{"material": "P-4m2 HgCdTe₂(001) [zincblende (100)] on I-43m Ca₄Al₆O₁₃(100)", "family": "junctions of semiconductors and insulators", "design": {"substrate": "Ca4Al6O13", "film": "HgCdTe2", "fit": 1}, "method": "One abrupt interface between two stoichiometric slabs in vacuum, at 0 K, with the film strained to the substrate. Indices are on the axes of each space group's standard setting. Each crystal was relaxed beforehand in r²SCAN+rVV10 in VASP. The learned potential PET-MAD ranked its faces and endings, and with D3 chose the arrangement, and but for magnetic metals and some other magnets set the film's thinning and inner displacements and each slab's far face, which DFT holds as they are. r²SCAN+rVV10 in our DFT code (PAW, 480 eV, dipole correction) relaxed up to 6 Å on each side of the interface, and the same atoms of each slab alone, for up to three pairs of endings. The values are those of the pair with the highest work of separation less the cost of its two cuts, which is the potential's less what the bare slabs gain in DFT. Band edges are those of the unstrained bulk crystals in HSE06, plus any spin–orbit shift from r²SCAN in VASP, lined up by the atoms' potentials in each slab's middle, and followed to the interface along any field there.", "check_against_measurements": {"summary": "The valence offsets were compared with published measurements on 103 pairs, whatever face was measured, and the conduction offsets on 40, many of them derived from measured gaps. They were 0.91 and 0.93 eV off (root mean square). Half of the valence offsets were within 0.38 eV, but 19 missed by over 1 eV, and the worst by 3.9 eV. Sorted afterwards, those with a face that is said to be made neutral by a partly filled plane, or with a warning of a field, did no better than predicting no change, and those with a gap of over 6 eV were about 1.2 eV off. The work and the dipole are unchecked. About a fifth of the library was added after this comparison: most of its magnets, ordered alloys and semimetals, every crystal of over 24 atoms, and those with Pr, Nd or a noble gas.", "properties": {"valence offset": {"bar": "missed, with a mean error in a change of 0.92 eV, against a bar of 0.35 and 1.76 for predicting no change", "least_change_taken_as_resolved": "0.95 eV"}, "conduction offset": {"bar": "missed, with a mean error in a change of 0.70 eV, against a bar of 0.35 and 1.42 for predicting no change", "least_change_taken_as_resolved": "0.95 eV"}}}, "warnings": ["Spin–orbit coupling may close or invert HgCdTe₂'s gap, which these edges don't allow for, so they may be out by a few tenths of an eV.", "Under this face, HgCdTe₂'s ordered cell has planes with unlike shares of Hg and Cd, where a random alloy's are alike. So its bare levels and the values belong to this ordering and ending, and needn't be the alloy's.", "HgCdTe₂ is a small ordered cell, which stands for a crystal whose mixed atoms are usually disordered. Its gap and band edges may differ from a random one's by a few tenths of an eV.", "Nothing tests how far the two crystals would react in time, or whether this interface could be grown. Other faces, endings or oxygen contents can give very different values."], "caution": "Some of these results are doubtful; see the notes after them.", "substrate": {"formula": "Ca4Al6O13", "space_group": "I-43m", "lattice_lengths_A": [8.784, 8.784, 8.784], "face": "(100)", "cells_in_the_ending": 1, "outer_planes_before_relaxing": "CaO, Al at 1.0 Å, CaO₃ at 1.9 Å, O₂ at 2.4 Å (the cut goes through a plane of Ca₂O₄, and leaves it partly filled, with CaO)", "on_the_relaxed_bare_face": "each element's outermost atom lies at a depth of 0.0 Å for O, 0.1 Å for Ca and 0.6 Å for Al", "hse06_gap_eV": 5.6, "r2scan_rvv10_gap_without_spin_orbit_coupling_eV": 4.43, "spin_orbit_coupling_included": false, "bare_ionisation_energy_eV": 6.26, "bare_electron_affinity_eV": 0.67}, "film": {"formula": "HgCdTe2", "space_group": "P-4m2", "lattice_lengths_A": [4.609, 4.609, 6.555], "face": "(001)", "cells_in_the_ending": 2, "outer_planes_before_relaxing": "Hg, Te₂ at 1.6 Å", "on_the_relaxed_bare_face": "each element's outermost atom lies at a depth of 0.0 Å for Hg, 0.1 Å for Te and 1.9 Å for Cd", "note": "The lattice lengths are the unstrained crystal's, and the bare levels the strained film's.", "hse06_gap_eV": 0.43, "r2scan_rvv10_gap_without_spin_orbit_coupling_eV": 0.29, "spin_orbit_coupling_included": true, "bare_ionisation_energy_eV": 4.95, "bare_electron_affinity_eV": 4.51}, "fit": "4 cells of HgCdTe₂(001) on 1 of Ca₄Al₆O₁₃(100), with [010] along [001], in 77.2 Å² and 179 atoms; the film is strained by −4.7% and −4.7% in the plane and +6.5% along its normal", "values": {"valence_offset_eV": 2.05, "conduction_offset_eV": -3.11, "work_of_separation_J_per_m2": 0.45, "shortest_distance_across_A": 2.39, "interface_dipole_eV": 0.73, "alignment": "straddling (type I), with the lower conduction edge in HgCdTe₂ and the higher valence edge in HgCdTe₂"}, "standard_errors": {}, "definitions": {"valence_offset_eV": "The film's valence edge less the substrate's.", "conduction_offset_eV": "The film's conduction edge less the substrate's.", "work_of_separation_J_per_m2": "The energy to part the interface into two relaxed slabs, with the film still strained.", "shortest_distance_across_A": "The shortest distance between an atom of the substrate and one of the film.", "interface_dipole_eV": "How far joining raises the film's levels against the substrate's, from where a common vacuum level puts them."}, "search": ["the learned potential PET-MAD, with D3's dispersion, relaxed 32 placings, and has a work of separation of 0.52 J/m² for this one", "Ca₄Al₆O₁₃ ends, before relaxing and in one cell of its face, in CaO, Al at 1.0 Å, CaO₃ at 1.9 Å, O₂ at 2.4 Å (the cut goes through a plane of Ca₂O₄, and leaves it partly filled, with CaO)", "HgCdTe₂(001) is made neutral by a partly filled outer plane, and ends, before relaxing and in 2 cells of its face, in Hg, Te₂ at 1.6 Å", "HgCdTe₂'s indices are on its ordered cell's axes, and its (001) is the (100) face of its parent zincblende"], "other_endings": [], "bonding": "shortest distance across 2.39 Å (Hg–O, the film's atom first); contacts within 1.17 times their covalent radii and 0.7 Å of both atoms' shortest: Te–Al 1.3 per nm² at 2.83 Å, Te–Ca 3.9 per nm² at 3.07–3.39 Å", "structure": {"cell_A": [[8.784, 0.0, 0.0], [0.0, 8.784, 0.0], [0.0, 0.0, 64.0]], "symbols": "O Ca Al Ca O O O O O Al Al Al Al O O O O O O O Ca Ca Al Al Ca Ca O O O O O O Al Al Al Al O O O O O O O Ca Ca Al Al Ca Ca O O O O O O Al Al Al Al O O O O O O O Ca Ca Al Al Ca Ca O O O O O O Al Al Al Al O O O O O O O Ca Ca Al Al Ca Ca O O O O O O Al Al Al Al O O O O O O Ca Al Ca O Hg Te Te Cd Cd Te Te Hg Hg Te Te Cd Cd Te Te Hg Hg Te Te Cd Cd Te Te Hg Hg Te Te Cd Cd Te Te Hg Hg Te Te Cd Cd Te Te Hg Hg Te Te Cd Cd Te Te Hg Hg Te Te Cd Cd Te Te Hg Hg Te Te Cd Cd Te Te Hg", "substrate_atoms": 115, "positions_from_the_learned_potential_A": [[0.8, 2.04, 7.38], [3.03, 1.89, 7.45], [0.29, 3.56, 7.95], [7.35, 1.17, 8.58], [4.99, 1.2, 8.47], [7.48, 3.46, 8.54], [1.29, 4.85, 8.38], [3.2, 3.09, 9.2], [5.71, 5.69, 9.03], [6.62, 4.37, 9.76], [4.61, 6.43, 10.05], [2.23, 4.42, 9.78], [4.48, 2.11, 9.89], [8.44, 0.33, 10.22], [3.15, 5.72, 10.55], [5.65, 3.17, 10.63], [3.62, 1.18, 11.11], [5.22, 7.58, 11.14], [1.28, 3.7, 11.08], [7.58, 5.14, 11.01], [7.53, 7.42, 11.24], [1.32, 1.42, 11.22], [0.0, 4.4, 12.04], [4.39, 8.78, 12.13], [2.99, 5.71, 12.9], [5.78, 3.04, 12.9], [0.77, 5.64, 13.01], [8.02, 3.18, 13.04], [3.18, 7.94, 13.08], [5.58, 0.81, 13.1], [7.55, 7.55, 13.48], [1.23, 1.23, 13.48], [2.2, 8.78, 14.27], [0.0, 2.2, 14.27], [6.59, 0.0, 14.27], [0.0, 6.59, 14.27], [4.39, 4.39, 14.27], [7.55, 1.23, 15.06], [1.23, 7.55, 15.06], [8.0, 5.62, 15.5], [0.79, 3.16, 15.5], [5.62, 8.0, 15.5], [3.16, 0.79, 15.5], [3.04, 3.04, 15.62], [5.74, 5.74, 15.62], [4.39, 0.0, 16.47], [0.0, 4.39, 16.47], [7.43, 1.35, 17.31], [1.35, 7.43, 17.31], [5.18, 1.23, 17.43], [3.6, 7.55, 17.43], [7.55, 3.6, 17.43], [1.23, 5.18, 17.43], [3.16, 3.16, 17.88], [5.62, 5.62, 17.88], [6.59, 4.39, 18.66], [4.39, 6.59, 18.66], [2.2, 4.39, 18.66], [4.39, 2.2, 18.66], [0.0, 0.0, 18.66], [3.16, 5.62, 19.45], [5.62, 3.16, 19.45], [3.6, 1.23, 19.89], [5.18, 7.55, 19.89], [1.23, 3.6, 19.89], [7.55, 5.18, 19.89], [7.43, 7.43, 20.01], [1.35, 1.35, 20.01], [0.0, 4.39, 20.86], [4.39, 0.0, 20.86], [3.04, 5.74, 21.71], [5.74, 3.04, 21.71], [0.79, 5.62, 21.83], [8.0, 3.16, 21.83], [3.16, 8.0, 21.83], [5.62, 0.79, 21.83], [7.55, 7.55, 22.27], [1.23, 1.23, 22.27], [2.2, 8.78, 23.06], [0.0, 2.2, 23.06], [6.59, 0.0, 23.06], [0.0, 6.59, 23.06], [4.39, 4.39, 23.06], [7.55, 1.23, 23.84], [1.23, 7.55, 23.84], [8.03, 5.67, 24.32], [0.79, 3.21, 24.26], [5.58, 7.91, 24.23], [3.18, 0.77, 24.26], [3.03, 3.01, 24.38], [5.81, 5.67, 24.47], [4.38, 8.71, 25.22], [0.03, 4.42, 25.27], [7.43, 1.45, 26.14], [1.2, 7.46, 26.07], [5.13, 1.15, 26.18], [3.54, 7.52, 26.25], [7.48, 3.73, 26.14], [1.2, 5.17, 26.34], [3.18, 3.27, 26.61], [5.64, 5.72, 26.82], [6.62, 4.41, 27.52], [4.16, 6.36, 27.33], [2.13, 4.32, 27.55], [4.31, 2.15, 27.36], [0.3, 0.34, 27.11], [3.12, 5.55, 28.42], [5.64, 3.07, 28.03], [3.71, 1.32, 28.76], [1.28, 3.41, 28.76], [7.58, 4.86, 28.88], [1.43, 1.15, 28.78], [8.55, 3.65, 29.57], [5.62, 1.97, 29.88], [7.92, 2.08, 29.96], [7.79, 4.56, 56.62], [7.79, 7.18, 56.48], [7.79, 1.94, 56.49], [5.6, 2.36, 54.7], [5.59, 6.75, 54.69], [5.58, 0.17, 52.95], [1.22, 0.16, 52.95], [7.79, 4.57, 51.2], [7.79, 0.17, 51.2], [7.79, 6.76, 49.45], [7.79, 2.37, 49.45], [5.6, 2.37, 47.71], [5.6, 6.76, 47.71], [5.6, 0.17, 45.97], [1.2, 0.17, 45.97], [7.79, 4.57, 44.22], [7.79, 0.17, 44.22], [7.79, 6.76, 42.47], [7.79, 2.37, 42.47], [5.6, 2.37, 40.73], [5.6, 6.76, 40.73], [5.6, 0.17, 38.99], [1.2, 0.17, 38.99], [7.79, 4.57, 37.24], [7.79, 0.17, 37.24], [7.81, 6.76, 35.48], [7.8, 2.38, 35.43], [5.54, 2.48, 33.75], [5.57, 6.52, 33.86], [5.36, 0.04, 32.24], [1.83, 0.24, 31.99], [7.96, 0.42, 31.72], [3.4, 0.17, 56.62], [3.4, 2.79, 56.48], [3.4, 6.34, 56.49], [1.21, 6.75, 54.7], [1.2, 2.36, 54.69], [1.19, 4.56, 52.95], [5.61, 4.55, 52.95], [3.4, 0.17, 51.2], [3.4, 4.57, 51.2], [3.4, 2.37, 49.45], [3.4, 6.76, 49.45], [1.2, 6.76, 47.71], [1.2, 2.37, 47.71], [1.2, 4.57, 45.97], [5.6, 4.57, 45.97], [3.4, 0.17, 44.22], [3.4, 4.57, 44.22], [3.4, 2.37, 42.47], [3.4, 6.76, 42.47], [1.2, 6.76, 40.73], [1.2, 2.37, 40.73], [1.2, 4.57, 38.99], [5.6, 4.57, 38.99], [3.4, 0.17, 37.24], [3.4, 4.57, 37.24], [3.38, 2.39, 35.51], [3.35, 6.74, 35.5], [1.19, 6.9, 33.72], [1.25, 2.48, 33.7], [0.79, 4.69, 31.96], [5.79, 4.58, 31.82], [3.27, 4.86, 30.82]], "relaxed_positions_A": [[0.8, 2.04, 7.38], [3.03, 1.89, 7.45], [0.29, 3.56, 7.95], [7.35, 1.17, 8.58], [4.99, 1.2, 8.47], [7.48, 3.46, 8.54], [1.29, 4.85, 8.38], [3.2, 3.09, 9.2], [5.71, 5.69, 9.03], [6.62, 4.37, 9.76], [4.61, 6.43, 10.05], [2.23, 4.42, 9.78], [4.48, 2.11, 9.89], [8.44, 0.33, 10.22], [3.15, 5.72, 10.55], [5.65, 3.17, 10.63], [3.62, 1.18, 11.11], [5.22, 7.58, 11.14], [1.28, 3.7, 11.08], [7.58, 5.14, 11.01], [7.53, 7.42, 11.24], [1.32, 1.42, 11.22], [0.0, 4.4, 12.04], [4.39, 8.78, 12.13], [2.99, 5.71, 12.9], [5.78, 3.04, 12.9], [0.77, 5.64, 13.01], [8.02, 3.18, 13.04], [3.18, 7.94, 13.08], [5.58, 0.81, 13.1], [7.55, 7.55, 13.48], [1.23, 1.23, 13.48], [2.2, 8.78, 14.27], [0.0, 2.2, 14.27], [6.59, 0.0, 14.27], [0.0, 6.59, 14.27], [4.39, 4.39, 14.27], [7.55, 1.23, 15.06], [1.23, 7.55, 15.06], [8.0, 5.62, 15.5], [0.79, 3.16, 15.5], [5.62, 8.0, 15.5], [3.16, 0.79, 15.5], [3.04, 3.04, 15.62], [5.74, 5.74, 15.62], [4.39, 0.0, 16.47], [0.0, 4.39, 16.47], [7.43, 1.35, 17.31], [1.35, 7.43, 17.31], [5.18, 1.23, 17.43], [3.6, 7.55, 17.43], [7.55, 3.6, 17.43], [1.23, 5.18, 17.43], [3.16, 3.16, 17.88], [5.62, 5.62, 17.88], [6.59, 4.39, 18.66], [4.39, 6.59, 18.66], [2.2, 4.39, 18.66], [4.39, 2.2, 18.66], [0.0, 0.0, 18.66], [3.16, 5.62, 19.45], [5.62, 3.16, 19.45], [3.6, 1.23, 19.89], [5.18, 7.55, 19.89], [1.23, 3.6, 19.89], [7.55, 5.18, 19.89], [7.43, 7.43, 20.01], [1.35, 1.35, 20.01], [0.0, 4.39, 20.86], [4.39, 0.0, 20.86], [3.04, 5.74, 21.71], [5.74, 3.04, 21.71], [0.79, 5.62, 21.83], [8.0, 3.16, 21.83], [3.16, 8.0, 21.83], [5.62, 0.79, 21.83], [7.55, 7.55, 22.27], [1.23, 1.23, 22.27], [2.2, 8.78, 23.06], [0.0, 2.2, 23.06], [6.59, 0.0, 23.06], [0.0, 6.59, 23.06], [4.39, 4.39, 23.06], [7.55, 1.23, 23.84], [1.23, 7.55, 23.84], [8.03, 5.67, 24.33], [0.78, 3.21, 24.27], [5.59, 7.93, 24.25], [3.18, 0.77, 24.27], [3.02, 3.01, 24.38], [5.8, 5.68, 24.45], [4.38, 8.73, 25.23], [0.02, 4.42, 25.28], [7.45, 1.43, 26.12], [1.2, 7.46, 26.07], [5.14, 1.17, 26.19], [3.54, 7.53, 26.25], [7.48, 3.71, 26.16], [1.19, 5.17, 26.35], [3.16, 3.26, 26.61], [5.65, 5.73, 26.81], [6.62, 4.43, 27.52], [4.16, 6.36, 27.31], [2.12, 4.33, 27.55], [4.31, 2.17, 27.37], [0.33, 0.37, 27.1], [3.12, 5.56, 28.41], [5.6, 3.13, 28.07], [3.73, 1.31, 28.76], [1.31, 3.42, 28.79], [7.6, 4.87, 28.86], [1.45, 1.15, 28.76], [8.54, 3.64, 29.54], [5.63, 1.93, 29.86], [7.93, 2.07, 29.95], [7.79, 4.55, 56.62], [7.79, 7.17, 56.47], [7.79, 1.93, 56.48], [5.6, 2.34, 54.69], [5.59, 6.73, 54.68], [5.58, 0.15, 52.94], [1.22, 0.14, 52.94], [7.79, 4.55, 51.19], [7.79, 0.16, 51.19], [7.79, 6.74, 49.44], [7.79, 2.35, 49.44], [5.6, 2.35, 47.7], [5.6, 6.74, 47.7], [5.6, 0.16, 45.97], [1.2, 0.16, 45.97], [7.79, 4.55, 44.21], [7.79, 0.16, 44.21], [7.79, 6.74, 42.46], [7.79, 2.35, 42.46], [5.6, 2.35, 40.72], [5.6, 6.74, 40.72], [5.6, 0.16, 38.99], [1.2, 0.16, 38.99], [7.79, 4.55, 37.23], [7.79, 0.16, 37.23], [7.81, 6.75, 35.5], [7.8, 2.36, 35.45], [5.54, 2.45, 33.74], [5.55, 6.49, 33.89], [5.37, 0.0, 32.24], [1.87, 0.22, 32.0], [7.98, 0.44, 31.7], [3.4, 0.15, 56.62], [3.4, 2.77, 56.47], [3.4, 6.32, 56.48], [1.21, 6.73, 54.69], [1.2, 2.34, 54.68], [1.19, 4.54, 52.94], [5.61, 4.54, 52.94], [3.4, 0.16, 51.19], [3.4, 4.55, 51.19], [3.4, 2.35, 49.44], [3.4, 6.74, 49.44], [1.2, 6.74, 47.7], [1.2, 2.35, 47.7], [1.2, 4.55, 45.97], [5.6, 4.55, 45.97], [3.4, 0.16, 44.21], [3.4, 4.55, 44.21], [3.4, 2.35, 42.46], [3.4, 6.74, 42.46], [1.2, 6.74, 40.72], [1.2, 2.35, 40.72], [1.2, 4.55, 38.99], [5.6, 4.55, 38.99], [3.4, 0.16, 37.23], [3.4, 4.55, 37.23], [3.38, 2.38, 35.51], [3.32, 6.72, 35.52], [1.17, 6.89, 33.71], [1.25, 2.46, 33.69], [0.79, 4.66, 31.97], [5.79, 4.56, 31.83], [3.26, 4.82, 30.78]], "largest_force_eV_per_A": 0.054}, "notes_on_the_results": {"warnings": ["Ca₄Al₆O₁₃'s bare levels, and so the dipole, are those of its partly filled plane, and may be far from a real surface's. So may the line-up, where the crystals hardly bond.", "HgCdTe₂'s bare levels, and so the dipole, are those of its partly filled plane, and may be far from a real surface's. So may the line-up, where the crystals hardly bond.", "The joined cell has rearranged, moving an atom of O in Ca₄Al₆O₁₃ by 1.3 Å and an atom of Hg in HgCdTe₂ by 1.5 Å, and another search could end elsewhere.", "Alone, the slab of Ca₄Al₆O₁₃ has rearranged, moving an atom of Ca by 1.4 Å, much as in the joined cell. Its bare levels are that slab's, and the work is measured against it.", "Alone, the slab of HgCdTe₂ has rearranged, moving an atom of Hg by 1.6 Å. Its bare levels are that slab's, and the work is measured against it."]}, "run_times": ["structure search with the learned potential PET-MAD and D3 (179 atoms): 586 s on 16 vCPUs (AMD EPYC).", "r²SCAN+rVV10 potentials and edges of a bulk crystal in our DFT code, 2 runs (4 to 23 atoms): 4 to 21 s each on 16 vCPUs (AMD EPYC, Intel Xeon).", "HSE06 band edges of a bulk crystal in our DFT code, 2 runs (4 to 23 atoms): 8 to 90 s each on 16 vCPUs (AMD EPYC).", "r²SCAN+rVV10 relaxation of a slab in our DFT code, 3 runs (64 to 179 atoms): 60 to 550 s each on 16 vCPUs (AMD EPYC, Intel Xeon).", "r²SCAN+rVV10 single point of a slab in our DFT code (179 atoms): 523 s on 60 vCPUs (Intel Xeon).", "r²SCAN+rVV10 single point of a slab in our DFT code, 2 runs (64 to 115 atoms): 93 to 109 s each on 16 vCPUs (AMD EPYC)."]}